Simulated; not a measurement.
{"reaction": "TaF5 + CH3 → TaF4 + CH3F", "what": "Abstraction in the gas: CH3 takes F from Ta.", "about": "One reaction of two uncharged molecules in the gas. The first is a precursor for atomic layer or chemical vapour deposition, a fragment of one or the product of its earlier exchanges, and the other a co-reactant, etchant, by-product or radical that it may meet. Such reactions run where doses overlap, and are only analogues of those on a surface. The reaction was listed by rule, so the same pair may react faster in another way, and its molecules may never have been made. Each is taken as a monomer, though some, such as BH3 and many of Al's, dimerise. Formulas show which atoms are joined, and no multiple bonds.", "method": {"program": "PySCF 2.15.1, in Gaussian basis sets with density fitting. Elements beyond Kr have scalar-relativistic core potentials, and lighter ones no relativity.", "search": "The learned potential OrbMol-v2 searched each molecule's shapes, conformers and spins. It sought the path from random guesses with the bonds half made, and by drawing the free molecules together, and followed each saddle down on both sides. Isomers of one complex are taken to interconvert freely.", "structures": "The lowest few forms of each molecule and the lowest path's saddles were relaxed in ωB97X-D3(BJ), in def2-TZVP with def2-SVP on C and H. So were that path's intermediates, and the reactants' complex and the deepest one where the potential binds them by over 34 kJ/mol, in one whole spin. That functional also gave the harmonic vibrations (by finite differences), the dipoles, the Mayer bond orders and the Hirshfeld charges, whose free atoms are spherical, spin-restricted Hartree–Fock ones.", "energies": "Single points on those structures in def2-TZVPD, with no counterpoise correction. ωB97M-V is the main method, and each molecule has the spin that is lowest in it. Open shells are unrestricted, and so is a singlet saddle, pair's complex or molecule with a partly filled d shell, where ωB97X-D3(BJ) finds that lower. Those states were tested for stability only in that functional, from which the others start. The d⁰ molecules of Cr, Ru and Os were tested too, unless a doubt says otherwise, but are taken as open shells only where all four functionals prefer that by 8 kJ/mol or more, since exact exchange favours it. Other singlet molecules are restricted and untested. r²SCAN has no exact exchange, and usually puts barriers too low. Spin–orbit coupling is left out, but for the levels of free O, OH and halogen atoms, which are from separate first-order PBE0 runs in our DFT code.", "CCSD(T)": "On restricted Hartree–Fock orbitals with a frozen core, in def2-TZVPP, plus MP2's change on going to def2-QZVPP. It isn't extrapolated to a complete basis. Transition metals' outer s and p shells, and the d shells of Ga to Br and In to I, are correlated in these valence bases with no counterpoise correction, which overbinds their saddles and complexes (by up to 26 kJ/mol, or 39%, in a few tests in MP2).", "thermal_terms": "Ideal gases at 1 bar, of rigid rotors with unscaled harmonic vibrations, each in one conformer. The entropy of modes under about 100 cm⁻¹ is damped by Grimme's formula. All the methods share these terms.", "rates": "Transition-state theory from the free reactants over each saddle, with Eckart's tunnelling. That is in series with their meeting, as hard spheres 5 Å across, and with the products' parting, by detailed balance with such a meeting (or for a single product, with its falling apart at kT/h). They're forward rates, in the limit of high pressure, with any complex in a steady state. An error of 10 kJ/mol changes one eightfold at 300 °C. The shared entropies' error can be tenfold too, and isn't in the spread."}, "known_errors": ["Against measurements on small molecules, ωB97M-V missed three of our five marks. Its reaction enthalpies are off by 7 kJ/mol on average (8%) in 27 cases with no transition metal, which passed, and by 20 (24%) in 14 with one, which missed. Its 16 rates of abstraction are off threefold on average, which passed. Its 12 other rates are off twentyfold, and their changes between like cases by 106%, which missed. The worst are its only two of transition metals: Ti(NMe2)4 with NH3 is ten million times too slow, for no known reason, and Fe(CO)4 with H2, which changes spin, 20,000 times too fast. Its 20 activation energies are off by 7 kJ/mol (42%), which missed. In that order CCSD(T), which lacks that Ti case, is off by 6%, 16%, elevenfold, eightfold and 21%. Four more cases have no calculated rate. Nearly all the rates are of silanes and germanes, and none is of Mo, W, Ru, Rh or Ir, nor of an exchange between centres, a silylation, an addition to an oxo or a transfer of O.", "In 47 random cases with a rate, most of them small, a separate search from other random starts gave one over ten times higher in 1 (2%), by 300,000 times, and over ten times lower in 2.", "DFT refines only the potential's lowest saddle for a stage, unless that fails. "], "molecules": {"TaF5": {"spin": "singlet", "reacting_bonds": ["Ta–F 1.85 Å, order 1.07"], "charges_e": ["Ta +1.04"], "dipole_D": 0.01, "symmetry_number": 6}, "CH3": {"spin": "doublet", "dipole_D": 0.0, "symmetry_number": 6}, "TaF4": {"spin": "doublet", "charges_e": ["Ta +0.90"], "dipole_D": 0.01, "symmetry_number": 4}, "CH3F": {"spin": "singlet", "reacting_bonds": ["C–F 1.39 Å, order 0.86"], "charges_e": ["C -0.01"], "dipole_D": 1.96, "symmetry_number": 3}}, "reaction_enthalpy_at_298_K_kJ_mol": {"ωB97M-V": 108.8, "PW6B95-D3(BJ)": 105.9, "PBE0-D3(BJ)": 109.5, "r²SCAN-D4": 140.1, "CCSD(T)": 124.9, "range": "34.2 kJ/mol, 29% of their mean size", "signs": "agree"}, "of_which_zero_point_kJ_mol": 17.8, "reaction_entropy_at_298_K_J_mol_K": 17.8, "ωB97M-V_reaction_free_energy_at_1_bar_kJ_mol": {"100 °C": 102.1, "200 °C": 100.7, "300 °C": 99.6, "400 °C": 98.7}, "paths": [{"whole_spin": "doublet", "tries": 240, "path": "The lowest found. A lower one may exist.", "stages": [{"saddle_between": "the reactants' complex and the products' complex, by descents in DFT", "imaginary_mode_cm-1": "1074i", "enthalpy_over_the_free_reactants_at_298_K_kJ_mol": {"ωB97M-V": 149.4, "PW6B95-D3(BJ)": 127.7, "PBE0-D3(BJ)": 133.5, "r²SCAN-D4": 127.8, "CCSD(T)": 168.3, "range": "40.6 kJ/mol, 29% of their mean size", "signs": "agree"}, "of_which_zero_point_kJ_mol": 12.2, "entropy_at_298_K_J_mol_K": -112.6, "parting": ["Ta–F 2.02 Å, order 0.61"], "forming": ["C–F 1.81 Å, order 0.31"], "other_bonds_between_the_two": ["Ta–C 3.46 Å, order 0.32"], "charge_on_the_first_reactants_atoms_e": -0.21, "spin_on_them": 0.59, "structure_Å": "Ta 0.00 0.00 0.00; F -0.68 1.24 1.43; F 0.09 -1.30 -1.37; F -0.32 -1.37 1.24; F 1.69 0.72 0.41; F -0.80 1.19 -1.21; C 0.23 2.42 2.47; H -0.16 2.11 3.44; H -0.16 3.35 2.05; H 1.27 2.17 2.24"}], "lowest_complexes_found": [{"what": "the reactants' complex", "enthalpy_over_the_free_reactants_at_298_K_kJ_mol": {"ωB97M-V": -25.9, "PW6B95-D3(BJ)": -27.4, "PBE0-D3(BJ)": -24.5, "r²SCAN-D4": -26.5, "range": "2.9 kJ/mol, 11% of their mean size", "signs": "agree"}, "entropy_at_298_K_J_mol_K": -121.0, "parting": ["Ta–F 1.88 Å, order 1.03"], "forming": ["C–F 2.96 Å, order 0.00"], "other_bonds_between_the_two": ["Ta–C 2.74 Å, order 0.33"], "charge_on_the_first_reactants_atoms_e": -0.17, "spin_on_them": 0.18}]}], "rates": {"°C": [100, 200, 300, 400], "log10_rate_constant_cm3_per_molecule_and_s": {"ωB97M-V": [-33.0, -28.6, -25.7, -23.6], "PW6B95-D3(BJ)": [-29.9, -26.2, -23.7, -22.0], "PBE0-D3(BJ)": [-30.7, -26.8, -24.3, -22.4], "r²SCAN-D4": [-30.3, -26.4, -23.9, -22.1], "CCSD(T)": [-35.6, -30.7, -27.4, -25.1], "range": [5.7, 4.5, 3.7, 3.1]}, "ωB97M-V_log10_chance_per_collision": [-23.7, -19.4, -16.6, -14.5], "ωB97M-V_limited_at_300_°C_by": "a saddle", "ωB97M-V_tunnelling_factor_at_the_highest_saddle": [2.2, 1.6, 1.4, 1.3]}, "doubts": ["An open 5d shell has strong spin–orbit coupling, which is left out, and can move these energies by tens of kJ/mol."], "run_times": ["search over shapes, conformers and spins, with the learned potential OrbMol-v2, 4 runs (4 to 6 atoms): 13 to 23 s each on 4 vCPUs (AMD EPYC).", "ωB97X-D3(BJ) relaxations and vibrations, and single points in four functionals, in PySCF (6 atoms): 149 s on 8 vCPUs (AMD EPYC).", "ωB97X-D3(BJ) relaxations and vibrations, and single points in four functionals, in PySCF, 2 runs (4 to 5 atoms): 17 to 24 s each on 4 vCPUs (AMD EPYC).", "ωB97X-D3(BJ) relaxations and vibrations, and single points in four functionals, in PySCF (5 atoms): 234 s on 16 vCPUs (AMD EPYC).", "search for a reaction's path, with the learned potential OrbMol-v2, 2 runs (10 atoms): 215 to 440 s each on 16 vCPUs (AMD EPYC).", "ωB97X-D3(BJ) saddle search and vibrations, and single points in four functionals, in PySCF (10 atoms): 2,264 s on 8 vCPUs (AMD EPYC).", "ωB97X-D3(BJ) relaxation of a complex, its vibrations, and single points in four functionals, in PySCF (10 atoms): 882 s on 8 vCPUs (Intel Xeon).", "CCSD(T) in a triple-zeta basis, and MP2 in that and a quadruple-zeta one, in PySCF (10 atoms): 7,509 s on 32 vCPUs (Intel Xeon).", "CCSD(T) in a triple-zeta basis, and MP2 in that and a quadruple-zeta one, in PySCF, 2 runs (5 to 6 atoms): 641 to 1,656 s each on 8 vCPUs (AMD EPYC).", "CCSD(T) in a triple-zeta basis, and MP2 in that and a quadruple-zeta one, in PySCF, 2 runs (4 to 5 atoms): 11 to 18 s each on 4 vCPUs (AMD EPYC)."]}